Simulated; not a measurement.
{"reaction": "PtF6 + SiH(CH3)3 → PtHF5 + SiF(CH3)3", "what": "Exchange of ligands in the gas: F on Pt changes places with H on the Si of SiH(CH3)3.", "about": "One reaction of two uncharged molecules in the gas. The first is a precursor for atomic layer or chemical vapour deposition, a fragment of one or the product of its earlier exchanges, and the other a co-reactant, etchant, by-product or radical that it may meet. Such reactions run where doses overlap, and are only analogues of those on a surface. The reaction was listed by rule, so the same pair may react faster in another way, and its molecules may never have been made. Each is taken as a monomer, though some, such as BH3 and many of Al's, dimerise. Formulas show which atoms are joined, and no multiple bonds.", "method": {"program": "PySCF 2.15.1, in Gaussian basis sets with density fitting. Elements beyond Kr have scalar-relativistic core potentials, and lighter ones no relativity.", "search": "The learned potential OrbMol-v2 searched each molecule's shapes, conformers and spins. It sought the path from random guesses with the bonds half made, and by drawing the free molecules together, and followed each saddle down on both sides. Isomers of one complex are taken to interconvert freely.", "structures": "The lowest few forms of each molecule and the lowest path's saddles were relaxed in ωB97X-D3(BJ), in def2-TZVP with def2-SVP on C and H. So were that path's intermediates, and the reactants' complex and the deepest one where the potential binds them by over 34 kJ/mol, in one whole spin. That functional also gave the harmonic vibrations (by finite differences), the dipoles, the Mayer bond orders and the Hirshfeld charges, whose free atoms are spherical, spin-restricted Hartree–Fock ones.", "energies": "Single points on those structures in def2-TZVPD, with no counterpoise correction. ωB97M-V is the main method, and each molecule has the spin that is lowest in it. Open shells are unrestricted, and so is a singlet saddle, pair's complex or molecule with a partly filled d shell, where ωB97X-D3(BJ) finds that lower. Those states were tested for stability only in that functional, from which the others start. The d⁰ molecules of Cr, Ru and Os were tested too, unless a doubt says otherwise, but are taken as open shells only where all four functionals prefer that by 8 kJ/mol or more, since exact exchange favours it. Other singlet molecules are restricted and untested. r²SCAN has no exact exchange, and usually puts barriers too low. Spin–orbit coupling is left out, but for the levels of free O, OH and halogen atoms, which are from separate first-order PBE0 runs in our DFT code.", "CCSD(T)": "On restricted Hartree–Fock orbitals with a frozen core, in def2-TZVPP, plus MP2's change on going to def2-QZVPP. It isn't extrapolated to a complete basis. Transition metals' outer s and p shells, and the d shells of Ga to Br and In to I, are correlated in these valence bases with no counterpoise correction, which overbinds their saddles and complexes (by up to 26 kJ/mol, or 39%, in a few tests in MP2).", "thermal_terms": "Ideal gases at 1 bar, of rigid rotors with unscaled harmonic vibrations, each in one conformer. The entropy of modes under about 100 cm⁻¹ is damped by Grimme's formula. All the methods share these terms."}, "known_errors": ["Against measurements on small molecules, ωB97M-V missed three of our five marks. Its reaction enthalpies are off by 7 kJ/mol on average (8%) in 27 cases with no transition metal, which passed, and by 20 (24%) in 14 with one, which missed. Its 16 rates of abstraction are off threefold on average, which passed. Its 12 other rates are off twentyfold, and their changes between like cases by 106%, which missed. The worst are its only two of transition metals: Ti(NMe2)4 with NH3 is ten million times too slow, for no known reason, and Fe(CO)4 with H2, which changes spin, 20,000 times too fast. Its 20 activation energies are off by 7 kJ/mol (42%), which missed. In that order CCSD(T), which lacks that Ti case, is off by 6%, 16%, elevenfold, eightfold and 21%. Four more cases have no calculated rate. Nearly all the rates are of silanes and germanes, and none is of Mo, W, Ru, Rh or Ir, nor of an exchange between centres, a silylation, an addition to an oxo or a transfer of O.", "In 47 random cases with a rate, most of them small, a separate search from other random starts gave one over ten times higher in 1 (2%), by 300,000 times, and over ten times lower in 2.", "DFT refines only the potential's lowest saddle for a stage, unless that fails. "], "molecules": {"PtF6": {"spin": "triplet", "other_spins_over_it_kJ_mol": {"singlet, as one determinant that mixes spins (⟨S²⟩ is 1.00 in ωB97M-V), so the pure spin's gap can be twice this": {"ωB97M-V": 18.5, "PW6B95-D3(BJ)": 15.6, "PBE0-D3(BJ)": 16.4, "r²SCAN-D4": 15.9}}, "reacting_bonds": ["Pt–F 1.82 Å, order 0.93"], "charges_e": ["Pt +1.05"], "dipole_D": 0.0, "symmetry_number": 24}, "SiH(CH3)3": {"spin": "singlet", "reacting_bonds": ["Si–H 1.49 Å, order 0.94"], "charges_e": ["Si +0.36"], "dipole_D": 0.64, "symmetry_number": 3}, "PtHF5": {"spin": "triplet", "other_spins_over_it_kJ_mol": {"singlet, as one determinant that mixes spins (⟨S²⟩ is 1.00 in ωB97M-V), so the pure spin's gap can be twice this": {"ωB97M-V": 7.3, "PW6B95-D3(BJ)": 27.7, "PBE0-D3(BJ)": 31.5, "r²SCAN-D4": 69.2}}, "reacting_bonds": ["Pt–H 1.54 Å, order 0.87"], "charges_e": ["Pt +0.90"], "dipole_D": 2.25, "symmetry_number": 1}, "SiF(CH3)3": {"spin": "singlet", "reacting_bonds": ["Si–F 1.62 Å, order 1.07"], "charges_e": ["Si +0.45"], "dipole_D": 1.9, "symmetry_number": 3}}, "reaction_enthalpy_at_298_K_kJ_mol": {"ωB97M-V": -266.2, "PW6B95-D3(BJ)": -255.0, "PBE0-D3(BJ)": -247.8, "r²SCAN-D4": -229.3, "CCSD(T)": -244.3, "range": "36.9 kJ/mol, 15% of their mean size", "signs": "agree"}, "of_which_zero_point_kJ_mol": -2.3, "reaction_entropy_at_298_K_J_mol_K": 41.3, "ωB97M-V_reaction_free_energy_at_1_bar_kJ_mol": {"100 °C": -281.5, "200 °C": -285.4, "300 °C": -289.4, "400 °C": -293.3}, "paths": [{"whole_spin": "triplet", "tries": 240, "path": "None was found, which doesn't show that the reaction is slow."}], "doubts": ["An open 5d shell has strong spin–orbit coupling, which is left out, and can move these energies by tens of kJ/mol.", "Some of these results are doubtful; see the notes after them."], "notes_on_the_results": {"doubts": ["CCSD(T) is unsure for PtHF5, whose T1 diagnostic is 0.069.", "In ωB97X-D3(BJ) PtHF5 has a singlet form at least 264 kJ/mol lower, in which a new F–H bond has formed, so it may not last."]}, "run_times": ["search over shapes, conformers and spins, with the learned potential OrbMol-v2, 4 runs (7 to 14 atoms): 17 to 32 s each on 4 vCPUs (AMD EPYC, Intel Xeon).", "ωB97X-D3(BJ) relaxations and vibrations, and single points in four functionals, in PySCF, 2 runs (7 atoms): 4,288 to 4,591 s each on 16 vCPUs (AMD EPYC).", "ωB97X-D3(BJ) relaxations and vibrations, and single points in four functionals, in PySCF (14 atoms): 213 s on 4 vCPUs (AMD EPYC).", "ωB97X-D3(BJ) relaxations and vibrations, and single points in four functionals, in PySCF (14 atoms): 220 s on 8 vCPUs (Intel Xeon).", "search for a reaction's path, with the learned potential OrbMol-v2, 2 runs (21 atoms): 717 to 1,250 s each on 16 vCPUs (AMD EPYC).", "CCSD(T) in a triple-zeta basis, and MP2 in that and a quadruple-zeta one, in PySCF, 2 runs (7 atoms): 3,444 to 5,432 s each on 16 vCPUs (AMD EPYC).", "CCSD(T) in a triple-zeta basis, and MP2 in that and a quadruple-zeta one, in PySCF, 2 runs (14 atoms): 525 to 721 s each on 8 vCPUs (AMD EPYC, Intel Xeon)."]}